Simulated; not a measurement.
{"material": "P6₃/mcm Zr₅Si₃(10-10) on Fd-3m La₂Hf₂O₇(110)", "family": "metals on semiconductors and insulators", "design": {"substrate": "La2Hf2O7", "film": "Zr5Si3", "fit": 1}, "method": "One abrupt interface between two stoichiometric slabs in vacuum, at 0 K, with the film strained to the substrate. Indices are on the axes of each space group's standard setting. Each crystal was relaxed beforehand in r²SCAN+rVV10 in VASP. The learned potential PET-MAD ranked its faces and endings, and with D3 chose the arrangement, and but for magnetic metals and some other magnets set the film's thinning and inner displacements and each slab's far face, which DFT holds as they are. r²SCAN+rVV10 in our DFT code (PAW, 480 eV, dipole correction) relaxed up to 6 Å on each side of the interface, and the same atoms of each slab alone, for up to three pairs of endings. The values are those of the pair with the highest work of separation less the cost of its two cuts, which is the potential's less what the bare slabs gain in DFT. Band edges are those of the unstrained bulk crystals in HSE06, plus any spin–orbit shift from r²SCAN in VASP, lined up by the atoms' potentials in each slab's middle, and followed to the interface along any field there.", "check_against_measurements": {"summary": "The barriers were compared with published measurements on 249 pairs, whatever face was measured and with a pair's two barriers related by its measured gap, and were 0.45 eV off for electrons and 0.53 for holes (root mean square), with the largest misses on wide gaps. Their differences between two substrates under one metal beat predicting none, though for electrons only narrowly without the gaps of over 5 eV, but those between two metals on one substrate didn't: they were 0.44 eV off against 0.38, though 70% of those measured at 0.2 eV or more had the right sign. The works were compared with those of 62 pairs, mostly from liquid drops on ceramics or glass and then raised by 28% (the median by which the solid metals' calculated surface energies exceed their liquids' measured surface tensions), and were 0.76 J/m² too high on average, most of all on nitrides, SiC and diamond, and their differences were worse than predicting none (1.04 against 0.54 J/m²). The dipole is unchecked. Where two metals' barriers were calculated to differ by 0.65 eV or more, the measured difference was typically a third of that, so a ranking of metals is the calculation's, and may not hold in real contacts. The 25 electron barriers that were calculated at 0.6 eV or less, with 1.5 eV or more for holes, were 0.5 eV too low on average. About a fifth of the library was added after this comparison: most of its magnets, ordered alloys and semimetals, every crystal of over 24 atoms, and those with Pr, Nd or a noble gas. Eleven electron barriers with those metals, seven of them Cr's, were then 0.77 eV off, or 0.43 without Cr on BN, which was 2.2 eV too low. Three more were stopped unfinished.", "properties": {"electron barrier": {"bar": "missed, with an error in a change of substrate of 0.63 eV, against a bar of 0.40 and 1.31 for predicting no change", "least_change_taken_as_resolved": "0.65 eV"}, "hole barrier": {"bar": "missed, with an error in a change of substrate of 0.80 eV, against a bar of 0.40 and 1.71 for predicting no change", "least_change_taken_as_resolved": "0.8 eV"}}, "failed": {"a barrier's change between two metals on one substrate": "an error of 0.44 eV, against a bar of 0.40 and 0.38 for predicting no change", "work of separation": "an error in a change of 1.04 J/m², against a bar of 0.45 and 0.54 for predicting no change"}}, "known_limit": "Against measurements of liquid metals on crystals with a gap, this method's works of separation did worse than predicting no change. They are those of ideal, clean faces, and can be many times the measured ones, above all on diamond, SiC and nitrides. Our DFT code often warns that a k-mesh, which is shifted off Γ, lacks the crystal's symmetry. For 107 bulk crystals with that warning, the HSE06 gaps were within 0.1 eV of VASP's. Its effect on the slabs is untested.", "warnings": ["Nothing tests how far the two crystals would react in time, or whether this interface could be grown. Other faces, endings or oxygen contents can give very different values."], "caution": "Some of these results are doubtful; see the notes after them.", "substrate": {"formula": "La2Hf2O7", "space_group": "Fd-3m", "lattice_lengths_A": [10.736, 10.736, 10.736], "face": "(110)", "cells_in_the_ending": 1, "outer_planes_before_relaxing": "O₂, LaHf at 0.3 Å, O₂ at 0.7 Å, La₂Hf₂O₆ at 2.2 Å (the cut goes through a plane of O₄, and leaves it partly filled, with O₂)", "on_the_relaxed_bare_face": "each element's outermost atom lies at a depth of 0.0 Å for O, 0.2 Å for La and 0.3 Å for Hf", "hse06_gap_eV": 5.9, "r2scan_rvv10_gap_without_spin_orbit_coupling_eV": 4.76, "spin_orbit_coupling_included": true, "bare_ionisation_energy_eV": 6.66, "bare_electron_affinity_eV": 0.76}, "film": {"formula": "Zr5Si3", "space_group": "P6_3/mcm", "lattice_lengths_A": [7.985, 7.985, 5.552], "face": "(10-10)", "cells_in_the_ending": 1, "outer_planes_before_relaxing": "Zr₂, Zr₂ at 0.5 Å, Si₂ at 0.9 Å, Si₂ at 2.5 Å", "on_the_relaxed_bare_face": "each element's outermost atom lies at a depth of 0.0 Å for Zr and 0.9 Å for Si", "note": "The lattice lengths are the unstrained crystal's, and the bare levels the strained film's.", "bare_work_function_eV": 4.08}, "fit": "2 cells of Zr₅Si₃(10-10) on 1 of La₂Hf₂O₇(110), with [1-210] along [1-10], in 81.5 Å² and 174 atoms; the film is strained by −3.3% and −4.9% in the plane and +2.6% along its normal", "values": {"electron_barrier_eV": 1.84, "hole_barrier_eV": 4.06, "work_of_separation_J_per_m2": 1.53, "shortest_distance_across_A": 2.16, "interface_dipole_eV": 1.48}, "standard_errors": {"work_of_separation_J_per_m2": 0.23, "electron_barrier_eV": 0.01, "hole_barrier_eV": 0.01, "interface_dipole_eV": 0.19, "shortest_distance_across_A": 0.01}, "definitions": {"electron_barrier_eV": "The substrate's conduction edge less the Fermi level.", "hole_barrier_eV": "The Fermi level less the substrate's valence edge.", "work_of_separation_J_per_m2": "The energy to part the interface into two relaxed slabs, with the film still strained.", "shortest_distance_across_A": "The shortest distance between an atom of the substrate and one of the film.", "interface_dipole_eV": "How far joining raises the film's levels against the substrate's, from where a common vacuum level puts them.", "standard_errors": "Rough allowances for tied endings, a field in a slab, charge in r²SCAN's bands or a semimetal's gap on the k-mesh. They aren't statistical, and leave out the method's own error."}, "search": ["the learned potential PET-MAD, with D3's dispersion, relaxed 30 placings of 3 pairs of endings, and has a work of separation of 1.36 J/m² for this one", "La₂Hf₂O₇ ends, before relaxing and in one cell of its face, in O₂, LaHf at 0.3 Å, O₂ at 0.7 Å, La₂Hf₂O₆ at 2.2 Å (the cut goes through a plane of O₄, and leaves it partly filled, with O₂)", "Zr₅Si₃ ends, before relaxing and in one cell of its face, in Zr₂, Zr₂ at 0.5 Å, Si₂ at 0.9 Å, Si₂ at 2.5 Å"], "other_endings": ["in the same DFT with Zr₅Si₃ ending in Si₂, Zr₂ at 0.4 Å, Zr₂ at 0.9 Å, Zr₂Si₂ at 2.7 Å, which ranks 0.32 J/m² behind: electron barrier 1.86 eV, hole barrier 4.05 eV, dipole +1.87 eV and work of separation 1.08 J/m², with a bare work function of 4.48 eV for Zr₅Si₃ and Zr–O nearest across (its joined cell's furthest atom, of Zr, moved 0.75 Å)", "in the same DFT with Zr₅Si₃ ending in Zr₂Si₂, Zr₂ at 1.8 Å, Zr₂ at 2.3 Å, Si₂ at 2.7 Å, which ranks 0.40 J/m² behind: electron barrier 2.08 eV, hole barrier 3.82 eV, dipole +0.84 eV and work of separation 1.14 J/m², with a bare work function of 3.68 eV for Zr₅Si₃ and Zr–O nearest across (its joined cell's furthest atom, of O, moved 1.18 Å)", "another pair of endings ties with the first, in this ranking or in the potential's alone, so its values could have come first"], "bonding": "shortest distance across 2.16 Å (Zr–O, the film's atom first); contacts within 1.17 times their covalent radii and 0.7 Å of both atoms' shortest: Zr–O 9.8 per nm² at 2.16–2.61 Å, Zr–La 2.5 per nm² at 2.70–3.23 Å, Si–Hf 1.2 per nm² at 2.77 Å, Si–La 1.2 per nm² at 3.18 Å, Zr–Hf 1.2 per nm² at 3.19 Å", "structure": {"cell_A": [[7.592, 0.0, 0.0], [0.0, 10.736, 0.0], [0.0, 0.0, 48.0]], "symbols": "O O La Hf O O La La Hf Hf O O O O O O O O O O La La Hf Hf O O O O La La Hf Hf O O O O O O O O O O La La Hf Hf O O O O La La Hf Hf O O O O O O O O O O La La Hf Hf O O O O La La Hf Hf O O O O O O O O O O La La Hf Hf O O O O La La Hf Hf O O O O O O O O La Hf O O Zr Zr Si Si Zr Zr Zr Zr Si Si Si Si Zr Zr Zr Zr Zr Zr Si Si Zr Zr Zr Zr Si Si Si Si Zr Zr Zr Zr Zr Zr Si Si Zr Zr Zr Zr Si Si Si Si Zr Zr Zr Zr Zr Zr Si Si Zr Zr Zr Zr Si Si Si Si Zr Zr Zr Zr", "substrate_atoms": 110, "positions_from_the_learned_potential_A": [[5.9, 8.11, 7.43], [1.69, 8.11, 7.42], [3.79, 9.57, 7.63], [7.59, 9.23, 7.77], [1.48, 0.01, 7.98], [6.12, 0.01, 7.98], [1.92, 6.7, 9.39], [5.67, 6.7, 9.39], [1.8, 1.2, 9.58], [5.79, 1.2, 9.58], [3.79, 8.3, 9.45], [0.0, 5.51, 9.53], [0.0, 2.12, 9.51], [3.8, 0.72, 9.26], [0.0, 8.55, 9.58], [3.8, 5.18, 9.5], [1.58, 10.7, 11.09], [2.26, 2.7, 10.95], [5.34, 2.7, 10.95], [6.01, 10.7, 11.09], [7.59, 4.04, 11.25], [3.8, 9.26, 11.49], [7.59, 9.32, 11.48], [3.79, 4.1, 11.28], [6.01, 8.07, 11.76], [5.35, 5.36, 11.77], [2.24, 5.36, 11.77], [1.58, 8.07, 11.76], [5.69, 1.34, 13.3], [1.9, 1.34, 13.3], [5.69, 6.71, 13.3], [1.9, 6.71, 13.3], [7.59, 2.68, 13.3], [3.8, 10.74, 13.3], [3.8, 7.57, 13.3], [0.0, 5.85, 13.3], [3.8, 3.16, 13.3], [0.0, 10.26, 13.3], [5.35, 5.37, 14.85], [6.03, 8.05, 14.85], [1.56, 8.05, 14.85], [2.24, 5.37, 14.85], [3.8, 9.39, 15.19], [0.0, 4.03, 15.19], [3.8, 4.03, 15.19], [0.0, 9.39, 15.19], [2.24, 2.68, 15.53], [1.56, 10.74, 15.53], [6.03, 10.74, 15.53], [5.35, 2.68, 15.53], [1.9, 6.71, 17.09], [5.69, 6.71, 17.09], [1.9, 1.34, 17.09], [5.69, 1.34, 17.09], [3.8, 8.05, 17.09], [0.0, 5.37, 17.09], [0.0, 2.2, 17.09], [3.8, 0.48, 17.09], [0.0, 8.53, 17.09], [3.8, 4.89, 17.09], [1.56, 0.0, 18.65], [2.24, 2.68, 18.65], [5.35, 2.68, 18.65], [6.03, 0.0, 18.65], [0.0, 4.03, 18.99], [3.8, 9.39, 18.99], [0.0, 9.39, 18.99], [3.8, 4.03, 18.99], [6.03, 8.05, 19.33], [5.35, 5.37, 19.33], [2.24, 5.37, 19.33], [1.56, 8.05, 19.33], [5.68, 1.39, 20.81], [1.92, 1.4, 20.82], [5.71, 6.68, 20.85], [1.88, 6.67, 20.86], [0.01, 2.69, 20.9], [3.79, 10.73, 20.91], [3.8, 7.54, 20.87], [0.0, 5.83, 20.9], [3.78, 3.19, 20.92], [7.56, 10.29, 20.95], [5.32, 5.4, 22.44], [6.03, 8.05, 22.46], [1.51, 8.14, 22.27], [2.27, 5.4, 22.48], [3.72, 9.15, 22.6], [0.03, 4.11, 22.83], [3.79, 4.09, 22.89], [7.58, 9.34, 22.79], [2.2, 2.72, 23.16], [1.62, 10.71, 23.27], [5.93, 10.68, 23.28], [5.45, 2.75, 23.07], [1.95, 6.43, 25.09], [5.64, 6.64, 24.67], [1.8, 1.37, 24.62], [5.8, 1.43, 24.53], [3.63, 8.05, 24.65], [7.57, 5.49, 24.6], [0.02, 2.28, 24.75], [3.82, 1.31, 25.05], [0.11, 8.57, 24.73], [3.89, 4.95, 24.77], [1.59, 10.73, 26.28], [6.26, 0.26, 26.26], [3.88, 9.86, 26.04], [7.54, 9.3, 26.59], [5.73, 8.25, 26.8], [0.82, 7.21, 27.16], [7.45, 9.44, 40.5], [3.73, 6.76, 40.5], [2.58, 9.44, 40.58], [1.0, 6.75, 40.58], [4.6, 9.44, 38.83], [6.58, 6.75, 38.83], [1.79, 5.41, 38.25], [1.8, 8.09, 38.25], [4.13, 6.75, 37.85], [7.05, 9.44, 37.85], [3.26, 9.44, 36.29], [0.33, 6.75, 36.29], [5.59, 5.41, 35.87], [5.59, 8.1, 35.87], [2.78, 6.75, 35.36], [0.82, 9.44, 35.35], [3.6, 9.44, 33.54], [7.58, 6.75, 33.54], [6.4, 9.44, 33.53], [4.78, 6.76, 33.53], [0.84, 9.45, 31.81], [2.77, 6.75, 31.76], [5.62, 5.39, 31.21], [5.58, 8.08, 31.23], [0.33, 6.79, 30.8], [3.23, 9.49, 30.84], [7.18, 9.55, 29.38], [4.09, 6.62, 29.27], [1.7, 5.42, 28.79], [1.84, 8.11, 28.9], [6.56, 6.8, 28.36], [4.71, 9.29, 28.63], [7.45, 4.07, 40.5], [3.73, 1.39, 40.5], [2.58, 4.07, 40.58], [1.0, 1.38, 40.58], [4.6, 4.07, 38.83], [6.58, 1.39, 38.83], [1.79, 0.04, 38.25], [1.8, 2.73, 38.25], [4.13, 1.38, 37.85], [7.05, 4.07, 37.85], [3.26, 4.07, 36.29], [0.33, 1.39, 36.29], [5.59, 0.05, 35.87], [5.59, 2.73, 35.87], [2.78, 1.39, 35.36], [0.82, 4.07, 35.35], [3.6, 4.07, 33.54], [7.58, 1.38, 33.54], [6.4, 4.07, 33.53], [4.78, 1.39, 33.53], [0.8, 4.06, 31.69], [2.78, 1.41, 31.71], [5.59, 0.05, 31.24], [5.59, 2.73, 31.15], [0.34, 1.32, 30.7], [3.26, 4.11, 30.72], [6.98, 4.04, 29.09], [4.14, 1.38, 29.17], [1.84, 0.07, 28.6], [1.77, 2.78, 28.87], [6.54, 1.29, 28.21], [4.52, 4.13, 28.18]], "relaxed_positions_A": [[5.9, 8.11, 7.43], [1.69, 8.11, 7.42], [3.79, 9.57, 7.63], [7.59, 9.23, 7.77], [1.48, 0.01, 7.98], [6.12, 0.01, 7.98], [1.92, 6.7, 9.39], [5.67, 6.7, 9.39], [1.8, 1.2, 9.58], [5.79, 1.2, 9.58], [3.79, 8.3, 9.45], [0.0, 5.51, 9.53], [0.0, 2.12, 9.51], [3.8, 0.72, 9.26], [0.0, 8.55, 9.58], [3.8, 5.18, 9.5], [1.58, 10.7, 11.09], [2.26, 2.7, 10.95], [5.34, 2.7, 10.95], [6.01, 10.7, 11.09], [7.59, 4.04, 11.25], [3.8, 9.26, 11.49], [7.59, 9.32, 11.48], [3.79, 4.1, 11.28], [6.01, 8.07, 11.76], [5.35, 5.36, 11.77], [2.24, 5.36, 11.77], [1.58, 8.07, 11.76], [5.69, 1.34, 13.3], [1.9, 1.34, 13.3], [5.69, 6.71, 13.3], [1.9, 6.71, 13.3], [7.59, 2.68, 13.3], [3.8, 10.74, 13.3], [3.8, 7.57, 13.3], [0.0, 5.85, 13.3], [3.8, 3.16, 13.3], [0.0, 10.26, 13.3], [5.35, 5.37, 14.85], [6.03, 8.05, 14.85], [1.56, 8.05, 14.85], [2.24, 5.37, 14.85], [3.8, 9.39, 15.19], [0.0, 4.03, 15.19], [3.8, 4.03, 15.19], [0.0, 9.39, 15.19], [2.24, 2.68, 15.53], [1.56, 10.74, 15.53], [6.03, 10.74, 15.53], [5.35, 2.68, 15.53], [1.9, 6.71, 17.09], [5.69, 6.71, 17.09], [1.9, 1.34, 17.09], [5.69, 1.34, 17.09], [3.8, 8.05, 17.09], [0.0, 5.37, 17.09], [0.0, 2.2, 17.09], [3.8, 0.48, 17.09], [0.0, 8.53, 17.09], [3.8, 4.89, 17.09], [1.56, 0.0, 18.65], [2.24, 2.68, 18.65], [5.35, 2.68, 18.65], [6.03, 0.0, 18.65], [0.0, 4.03, 18.99], [3.8, 9.39, 18.99], [0.0, 9.39, 18.99], [3.8, 4.03, 18.99], [6.03, 8.05, 19.33], [5.35, 5.37, 19.33], [2.24, 5.37, 19.33], [1.56, 8.05, 19.33], [5.68, 1.36, 20.89], [1.91, 1.38, 20.85], [5.7, 6.7, 20.86], [1.89, 6.69, 20.89], [0.0, 2.67, 20.88], [3.78, 10.74, 20.9], [3.8, 7.57, 20.88], [-0.0, 5.87, 20.86], [3.78, 3.15, 20.9], [7.6, 10.23, 20.92], [5.34, 5.33, 22.36], [6.01, 8.04, 22.47], [1.56, 8.1, 22.37], [2.24, 5.34, 22.4], [3.72, 9.28, 22.76], [0.03, 4.06, 22.86], [3.78, 4.08, 22.86], [7.59, 9.32, 22.8], [2.24, 2.71, 23.2], [1.49, 10.72, 23.26], [6.05, 10.72, 23.15], [5.37, 2.7, 23.15], [1.93, 6.51, 24.99], [5.6, 6.62, 24.52], [1.82, 1.37, 24.62], [5.79, 1.34, 24.57], [3.72, 8.19, 24.75], [7.56, 5.49, 24.53], [0.0, 2.2, 24.66], [3.79, 0.63, 24.54], [0.12, 8.45, 24.75], [3.81, 5.07, 24.65], [1.79, 11.41, 26.62], [6.36, -0.07, 26.11], [3.83, 9.99, 26.37], [7.27, 8.92, 26.63], [5.84, 7.49, 26.81], [0.91, 6.08, 27.23], [7.4, 8.66, 40.51], [3.67, 5.98, 40.51], [2.53, 8.66, 40.58], [0.95, 5.97, 40.58], [4.55, 8.66, 38.84], [6.52, 5.98, 38.84], [1.74, 4.63, 38.26], [1.74, 7.32, 38.26], [4.08, 5.97, 37.86], [7.0, 8.66, 37.86], [3.21, 8.66, 36.3], [0.27, 5.98, 36.3], [5.54, 4.63, 35.88], [5.54, 7.32, 35.88], [2.72, 5.98, 35.36], [0.76, 8.66, 35.36], [3.55, 8.66, 33.54], [7.53, 5.97, 33.54], [6.35, 8.66, 33.54], [4.73, 5.98, 33.54], [0.77, 8.67, 31.8], [2.73, 5.96, 31.75], [5.56, 4.61, 31.22], [5.53, 7.3, 31.22], [0.29, 5.99, 30.77], [3.19, 8.7, 30.83], [7.05, 8.76, 29.39], [4.05, 5.84, 29.25], [1.69, 4.66, 28.69], [1.74, 7.36, 28.81], [6.59, 6.04, 28.33], [4.61, 8.47, 28.47], [7.4, 3.29, 40.51], [3.67, 0.61, 40.51], [2.53, 3.29, 40.58], [0.95, 0.61, 40.58], [4.55, 3.29, 38.84], [6.52, 0.61, 38.84], [1.74, -0.74, 38.26], [1.74, 1.95, 38.26], [4.08, 0.61, 37.86], [7.0, 3.29, 37.86], [3.21, 3.29, 36.3], [0.27, 0.61, 36.3], [5.54, -0.73, 35.88], [5.54, 1.95, 35.88], [2.72, 0.61, 35.36], [0.76, 3.29, 35.36], [3.55, 3.29, 33.54], [7.53, 0.6, 33.54], [6.35, 3.29, 33.54], [4.73, 0.61, 33.54], [0.77, 3.29, 31.74], [2.71, 0.61, 31.75], [5.54, -0.72, 31.27], [5.53, 1.95, 31.2], [0.27, 0.63, 30.73], [3.19, 3.28, 30.69], [7.05, 3.25, 29.23], [4.08, 0.55, 29.26], [1.73, -0.72, 28.82], [1.83, 1.87, 28.42], [6.46, 0.7, 28.18], [4.55, 3.23, 28.31]], "largest_force_eV_per_A": 0.062}, "notes_on_the_results": {"warnings": ["La₂Hf₂O₇'s bare levels, and so the dipole, are those of its partly filled plane, and may be far from a real surface's. So may the line-up, where the crystals hardly bond.", "The joined cell has rearranged, moving an atom of O in La₂Hf₂O₇ by 2.1 Å, and another search could end elsewhere.", "The crystals have begun to react or mix, and the values include that. These atoms have lost at least half of their shortest bonds to their own crystal, and are bonded to the other: 2 O of La₂Hf₂O₇ (from Hf to Zr)."]}, "run_times": ["structure search with the learned potential PET-MAD and D3 (174 atoms): 729 s on 16 vCPUs (AMD EPYC).", "r²SCAN+rVV10 potentials and edges of a bulk crystal in our DFT code (22 atoms): 9 s on 16 vCPUs (AMD EPYC).", "HSE06 band edges of a bulk crystal in our DFT code (22 atoms): 20 s on 60 vCPUs (AMD EPYC).", "r²SCAN+rVV10 relaxation of a slab in our DFT code, 8 runs (64 to 174 atoms): 48 to 3,486 s each on 16 vCPUs (AMD EPYC, Intel Xeon).", "r²SCAN+rVV10 single point of a slab in our DFT code, 3 runs (174 atoms): 248 to 312 s each on 60 vCPUs (Intel Xeon).", "r²SCAN+rVV10 single point of a slab in our DFT code, 4 runs (64 to 110 atoms): 33 to 148 s each on 16 vCPUs (AMD EPYC)."]}